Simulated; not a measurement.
{"title": "Diffusion of Ir through HfN, as an interstitial", "series": ["Guests in HfN, between the sites", "Ir in conducting nitrides, between the sites"], "method": "Plane-wave PAW DFT in our DFT code, in a neutral periodic cell of the ideal crystal, of fixed size, at 0 K, with no zero-point energy or spin–orbit coupling. The learned potential PET-OMat-S 1.0 proposed starting structures, and gives none of the values. r²SCAN relaxed them with quicker settings: a 2×2×2 k-mesh, a smearing of 0.2 eV, coarser grids, larger cores for a host's late metals, and plane waves that fade out around 390 eV. r²SCAN's energies are single points at those structures, on a 6×6×6 mesh (interpolated from a coarser one) with that cutoff at 570 eV and a search for lower electronic and magnetic states, and are extrapolated from a smearing of 0.1 eV to none. PBEsol, RPBE and optB86b-vdW gave single points on the coarse mesh, with spin only where r²SCAN has moments and with those structures stretched to each one's own lattice, and take r²SCAN's correction for the mesh.", "search": "The potential found 13 forms and tried 89 paths between them. r²SCAN then made 17 relaxations, screened the saddles that could matter by single points, and made 4 climbing-image elastic bands, from bent starts. No saddle's vibrations were calculated. The search lets the guest push out a host atom that stays near, but adds no other defect to the ideal crystal. This is diffusion through the perfect lattice, while in a real film grain boundaries are often much faster.", "definitions": "The migration barrier is the highest saddle of the lowest path found on which the guest can travel without end, over the defect's lowest form. The highest saddle over the guest's own element is the solution energy plus the barrier. The guest comes from face-centred cubic Ir. A relaxation volume is by how much the defect would swell a free crystal, and directions are on the conventional cell's three axes.", "known_errors": "Interstitials' barriers in compounds haven't been checked against measurements. In tests, a final mesh 1.6 times as dense moved 9 barriers by 0.01 eV on average (0.4% of their size, and 0.03 eV at most), and 21 vacancies' formation energies by 0.03 eV on average (1.4% of their size, and 0.13 eV at most). Cells of twice the size moved 14 barriers by 0.09 eV on average (3.0% of their size, and 0.39 eV at most), and 12 vacancies' formation energies by 0.07 eV on average (2.3% of their size, and 0.29 eV at most). VASP in our DFT code's place moved 7 barriers by 0.01 eV on average (0.3% of their size, and 0.02 eV at most), and 4 vacancies' formation energies by 0.01 eV on average (0.3% of their size, and 0.02 eV at most). The search can miss a lower path or form. Of 53 routes that a test searched again, twice as hard and with other potentials, 4 ended with a saddle or a resting form over 0.1 eV lower, and 2 with one that much higher, by up to 23% of the barrier. ", "host": {"name": "HfN", "structure": "rock salt", "space_group": "Fm-3m (225)", "r²SCAN lattice constants, Å": [4.526, 4.526, 4.526], "r²SCAN bulk modulus, GPa": 282, "supercell": "128 sites, at least 12.8 Å from their images", "formation energy, eV per atom": {"r²SCAN": -1.88, "PBEsol": -1.88, "RPBE": -1.46, "optB86b-vdW": -1.88}, "r²SCAN mean Bader charges, e": {"Hf": 2.02, "N": -2.02}, "r²SCAN chemical potentials, in eV from the pure elements'": {"Hf-rich (where N vacancies cost nothing)": {"Hf": -0.43, "N": -3.33}, "N-rich (where Hf vacancies cost nothing)": {"Hf": -1.31, "N": -2.44}}}, "values": {"migration barrier, eV": {"r²SCAN": 1.63, "PBEsol": 1.28, "RPBE": 1.54, "optB86b-vdW": 1.41}, "solution energy, eV": {"r²SCAN": 8.84, "PBEsol": 9.42, "RPBE": 8.41, "optB86b-vdW": 9.06}, "highest saddle over the guest's own element, eV": {"r²SCAN": 10.47, "PBEsol": 10.7, "RPBE": 9.95, "optB86b-vdW": 10.47}, "directions": "That barrier is for travel in all three dimensions.", "with the guest never resting on a host atom's site": {"lowest such form over the lowest of all, eV": {"r²SCAN": 1.22, "PBEsol": 1.0, "RPBE": 1.15, "optB86b-vdW": 1.07}, "migration barrier from that form, eV": {"r²SCAN": 0.41, "PBEsol": 0.28, "RPBE": 0.4, "optB86b-vdW": 0.34}}, "agreement": "r²SCAN, PBEsol, RPBE and optB86b-vdW put the migration barrier from 1.28 to 1.63 eV, a spread of 21% of r²SCAN's value."}, "rates": {"about": "Each is log₁₀ of a rate in s⁻¹, as ν exp(−E/kT) with that functional's energy. ν is 2.4 THz, the frequency in a sine-shaped well of the limiting hop's r²SCAN height, length and mass. That leaves out the entropy and the number of equivalent hops, which can add two or more decades, and an error of 0.1 eV is 0.75 decades at 400 °C.", "one interstitial's passages over the highest saddle": {"100 °C": {"r²SCAN": -9.6, "PBEsol": -4.9, "RPBE": -8.5, "optB86b-vdW": -6.7}, "400 °C": {"r²SCAN": 0.2, "PBEsol": 2.8, "RPBE": 0.8, "optB86b-vdW": 1.8}, "800 °C": {"r²SCAN": 4.7, "PBEsol": 6.4, "RPBE": 5.1, "optB86b-vdW": 5.7}}}, "the lowest form, in r²SCAN": {"form": "The guest is on a site of N, 0.11 Å from its centre. An atom of N lies off the sites, 1.97 Å from the guest.", "guest's nearest atoms' distances, Å": {"N": [1.97], "Hf": [2.4, 2.4, 2.4, 2.54, 2.54, 2.54]}, "guest's Bader charge, e": -1.64, "guest's Bader volume, Å³": 19.5, "guest's moment, μB": 0.0, "relaxation volume, Å³": 28.5, "atoms around the guest (x y z from it, Å)": "N 1.13 -1.14 1.13; Hf -2.40 -0.05 0.05; Hf 0.05 -0.05 -2.40; Hf 0.05 2.40 0.05; Hf 2.54 -0.06 0.06; Hf 0.06 -0.06 2.54; Hf 0.05 -2.54 0.05; N 0.07 2.28 -2.27; N -2.27 2.28 0.07; N -2.28 -0.07 -2.28; N -2.22 -2.37 0.07; N 0.07 -2.37 -2.22; N 0.06 2.23 2.37; N 2.37 2.23 0.06; N -2.23 -0.06 2.37; N 2.37 -0.06 -2.23"}, "the highest saddle, in r²SCAN": {"on a hop in which": "the guest moves 1.49 Å", "guest's nearest atoms' distances, Å": {"N": [2.03, 2.1, 2.1], "Hf": [2.25, 2.51, 2.51, 2.56]}, "guest's Bader charge, e": -0.39, "guest's Bader volume, Å³": 15.7, "guest's moment, μB": 0.0, "relaxation volume, Å³": 26.7, "atoms around the guest (x y z from it, Å)": "N 0.71 -1.76 -0.71; N -1.80 0.85 -0.67; N 0.68 0.85 1.80; Hf 1.26 1.39 -1.25; Hf -1.75 -1.63 -0.75; Hf 0.75 -1.63 1.75; Hf -1.71 0.85 1.71; N -1.63 -1.52 1.63; Hf 0.69 -1.42 -2.90; Hf 2.91 -1.43 -0.69; N 0.73 0.86 -3.17; N 3.17 0.85 -0.72; Hf -1.55 0.81 -2.90; Hf 2.91 0.81 1.56; N 0.70 3.29 -0.71"}, "path": {"about": "Energies here are r²SCAN's with the quicker settings, over form A, which is the lowest with the final ones. These hops can be repeated without end, and each round advances the guest by 1.6 Å along [1 0 1] on average.", "forms": {"A": {"energy, eV": 0.0, "form": "The guest is on a site of N, 0.11 Å from its centre. An atom of N lies off the sites, 1.97 Å from the guest."}, "B": {"energy, eV": 1.05, "form": "The guest lies off the sites, 1.6 Å from the nearest."}}, "hops": [{"from": "B", "to": "B", "in which": "the guest moves 1.49 Å", "top, eV": 1.56}]}, "run_times": ["r²SCAN relaxation of the perfect supercell, in our DFT code (128 atoms): 129 s on 16 vCPUs (AMD EPYC).", "r²SCAN single points at the full cutoff, on the fine mesh with a search for lower electronic states, and on the coarse mesh, in our DFT code, 5 runs (128 to 129 atoms): 53 to 68 s each on one H100.", "single points in PBEsol, RPBE, optB86b-vdW, in our DFT code (128 atoms): 234 s on 8 vCPUs (AMD EPYC).", "relaxations of a reference crystal or molecule in each functional, in our DFT code, 8 runs (1 to 2 atoms): 7 to 40 s each on 8 vCPUs (AMD EPYC, Intel Xeon).", "a search for forms and paths with the learned potential PET-OMat-S 1.0, which only proposes structures (129 atoms): 1,428 s on 8 vCPUs (AMD EPYC).", "a stretch of the search for the lowest path, which is many r²SCAN relaxations and elastic bands, in our DFT code (129 atoms): 216 s on one H100.", "single points in PBEsol, RPBE, optB86b-vdW, in our DFT code (129 atoms): 43 s on one H100."]}